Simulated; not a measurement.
{"material": "P4₂/mnm SnO₂(100) on F-43m AlAs(110)", "family": "junctions of semiconductors and insulators", "design": {"substrate": "AlAs", "film": "SnO2", "fit": 1}, "method": "One abrupt interface between two stoichiometric slabs in vacuum, at 0 K, with the film strained to the substrate. Indices are on the axes of each space group's standard setting. Each crystal was relaxed beforehand in r²SCAN+rVV10 in VASP. The learned potential PET-MAD ranked its faces and endings, and with D3 chose the arrangement, and but for magnetic metals and some other magnets set the film's thinning and inner displacements and each slab's far face, which DFT holds as they are. r²SCAN+rVV10 in our DFT code (PAW, 480 eV, dipole correction) relaxed up to 6 Å on each side of the interface, and the same atoms of each slab alone, for up to three pairs of endings. The values are those of the pair with the highest work of separation less the cost of its two cuts, which is the potential's less what the bare slabs gain in DFT. Band edges are those of the unstrained bulk crystals in HSE06, plus any spin–orbit shift from r²SCAN in VASP, lined up by the atoms' potentials in each slab's middle, and followed to the interface along any field there.", "check_against_measurements": {"summary": "The valence offsets were compared with published measurements on 103 pairs, whatever face was measured, and the conduction offsets on 40, many of them derived from measured gaps. They were 0.91 and 0.93 eV off (root mean square). Half of the valence offsets were within 0.38 eV, but 19 missed by over 1 eV, and the worst by 3.9 eV. Sorted afterwards, those with a face that is said to be made neutral by a partly filled plane, or with a warning of a field, did no better than predicting no change, and those with a gap of over 6 eV were about 1.2 eV off. The work and the dipole are unchecked. About a fifth of the library was added after this comparison: most of its magnets, ordered alloys and semimetals, every crystal of over 24 atoms, and those with Pr, Nd or a noble gas.", "properties": {"valence offset": {"bar": "missed, with a mean error in a change of 0.92 eV, against a bar of 0.35 and 1.76 for predicting no change", "least_change_taken_as_resolved": "0.95 eV"}, "conduction offset": {"bar": "missed, with a mean error in a change of 0.70 eV, against a bar of 0.35 and 1.42 for predicting no change", "least_change_taken_as_resolved": "0.95 eV"}}}, "known_limit": "Our DFT code often warns that a k-mesh, which is shifted off Γ, lacks the crystal's symmetry. For 107 bulk crystals with that warning, the HSE06 gaps were within 0.1 eV of VASP's. Its effect on the slabs is untested.", "warnings": ["Nothing tests how far the two crystals would react in time, or whether this interface could be grown. Other faces, endings or oxygen contents can give very different values."], "caution": "Some of these results are doubtful; see the notes after them.", "substrate": {"formula": "AlAs", "space_group": "F-43m", "lattice_lengths_A": [5.667, 5.667, 5.667], "face": "(110)", "cells_in_the_ending": 1, "outer_planes_before_relaxing": "AlAs, AlAs at 2.0 Å", "on_the_relaxed_bare_face": "each element's outermost atom lies at a depth of 0.0 Å for As and 0.7 Å for Al", "hse06_gap_eV": 1.98, "r2scan_rvv10_gap_without_spin_orbit_coupling_eV": 1.76, "spin_orbit_coupling_included": true, "bare_ionisation_energy_eV": 5.74, "bare_electron_affinity_eV": 3.76}, "film": {"formula": "SnO2", "space_group": "P4_2/mnm", "lattice_lengths_A": [4.752, 4.752, 3.205], "face": "(100)", "cells_in_the_ending": 1, "outer_planes_before_relaxing": "O, Sn at 0.9 Å, O at 1.8 Å, O at 2.4 Å", "on_the_relaxed_bare_face": "each element's outermost atom lies at a depth of 0.0 Å for O and 1.0 Å for Sn", "note": "The lattice lengths are the unstrained crystal's, and the bare levels the strained film's.", "hse06_gap_eV": 2.85, "r2scan_rvv10_gap_without_spin_orbit_coupling_eV": 1.75, "spin_orbit_coupling_included": true, "bare_ionisation_energy_eV": 9.13, "bare_electron_affinity_eV": 6.27}, "fit": "3 cells of SnO₂(100) on 2 of AlAs(110), with [01-1] along [001], in 45.4 Å² and 108 atoms; the film is strained by +2.1% and −2.6% in the plane and +0.7% along its normal", "values": {"valence_offset_eV": -2.93, "conduction_offset_eV": -2.06, "work_of_separation_J_per_m2": 1.51, "shortest_distance_across_A": 1.76, "interface_dipole_eV": 0.45, "alignment": "a broken gap (type III), with the lower conduction edge in SnO₂ and the higher valence edge in AlAs"}, "standard_errors": {"valence_offset_eV": 0.2, "conduction_offset_eV": 0.2, "interface_dipole_eV": 0.2}, "definitions": {"valence_offset_eV": "The film's valence edge less the substrate's.", "conduction_offset_eV": "The film's conduction edge less the substrate's.", "work_of_separation_J_per_m2": "The energy to part the interface into two relaxed slabs, with the film still strained.", "shortest_distance_across_A": "The shortest distance between an atom of the substrate and one of the film.", "interface_dipole_eV": "How far joining raises the film's levels against the substrate's, from where a common vacuum level puts them.", "standard_errors": "Rough allowances for tied endings, a field in a slab, charge in r²SCAN's bands or a semimetal's gap on the k-mesh. They aren't statistical, and leave out the method's own error."}, "search": ["the learned potential PET-MAD, with D3's dispersion, relaxed 32 placings, and has a work of separation of 1.49 J/m² for this one", "AlAs ends, before relaxing and in one cell of its face, in AlAs, AlAs at 2.0 Å", "SnO₂ ends, before relaxing and in one cell of its face, in O, Sn at 0.9 Å, O at 1.8 Å, O at 2.4 Å"], "other_endings": [], "bonding": "shortest distance across 1.76 Å (O–Al, the film's atom first); contacts within 1.17 times their covalent radii and 0.7 Å of both atoms' shortest: O–Al 4.4 per nm² at 1.76–1.80 Å, O–As 2.2 per nm² at 1.90 Å", "structure": {"cell_A": [[0.0, 5.667, 0.0], [-8.015, 0.0, 0.0], [0.0, 0.0, 50.4]], "symbols": "Al As Al As Al As Al As Al As Al As Al As Al As Al As Al As Al As Al As Al As Al As Al As Al As Al As Al As O Sn O O Sn O O Sn O O Sn O O Sn O O Sn O O Sn O O Sn O O Sn O O Sn O O Sn O O Sn O O Sn O O Sn O O Sn O O Sn O O Sn O O Sn O O Sn O O Sn O O Sn O O Sn O O Sn O O Sn O", "substrate_atoms": 36, "positions_from_the_learned_potential_A": [[-4.01, 5.24, 7.54], [-2.01, 4.08, 6.86], [-2.0, 2.85, 8.98], [-4.01, 1.43, 9.09], [-4.01, 5.65, 11.1], [-2.0, 4.22, 11.06], [-2.0, 2.83, 13.08], [-4.01, 1.42, 13.08], [-4.01, 0.0, 15.08], [-2.0, 4.25, 15.08], [-2.0, 2.83, 17.09], [-4.01, 1.42, 17.09], [-3.98, 5.66, 19.08], [-1.99, 4.22, 19.12], [-1.96, 2.79, 21.16], [-4.03, 1.48, 21.01], [-4.2, 5.58, 22.85], [-1.96, 4.56, 22.96], [-0.0, 5.24, 7.54], [-6.01, 4.08, 6.86], [-6.01, 2.85, 8.98], [-0.0, 1.43, 9.09], [-8.01, 5.65, 11.1], [-6.01, 4.22, 11.06], [-6.01, 2.83, 13.08], [0.0, 1.42, 13.08], [0.0, 0.0, 15.08], [-6.01, 4.25, 15.08], [-6.01, 2.83, 17.09], [-8.01, 1.42, 17.09], [-0.01, 0.01, 19.1], [-6.02, 4.28, 19.04], [-6.06, 2.85, 21.02], [-8.0, 1.35, 21.13], [-7.61, 5.64, 23.22], [-5.9, 3.94, 23.12], [-7.39, 4.6, 43.54], [-0.37, 0.37, 42.53], [-6.42, 0.32, 41.67], [-1.12, 4.99, 40.98], [-0.33, 3.26, 40.1], [-7.54, 1.57, 39.2], [-7.54, 4.4, 38.62], [-0.34, 0.42, 37.72], [-6.5, 0.21, 36.8], [-1.15, 4.94, 36.25], [-0.34, 3.26, 35.33], [-7.54, 1.57, 34.41], [-7.53, 4.41, 33.86], [-0.34, 0.42, 32.94], [-6.5, 0.21, 32.01], [-1.15, 4.94, 31.47], [-0.34, 3.26, 30.54], [-7.51, 1.61, 29.56], [-7.57, 4.41, 29.03], [-0.33, 0.45, 28.12], [-6.51, 0.1, 27.15], [-1.17, 5.01, 26.62], [-0.34, 3.24, 25.53], [-7.23, 1.04, 24.56], [-2.05, 0.83, 43.54], [-3.04, 2.26, 42.53], [-1.07, 2.21, 41.67], [-3.79, 1.21, 40.98], [-3.0, 5.15, 40.1], [-2.2, 3.46, 39.2], [-2.2, 0.63, 38.62], [-3.01, 2.31, 37.72], [-1.15, 2.1, 36.8], [-3.83, 1.16, 36.25], [-3.01, 5.15, 35.33], [-2.19, 3.46, 34.41], [-2.19, 0.63, 33.86], [-3.01, 2.31, 32.94], [-1.15, 2.1, 32.01], [-3.83, 1.16, 31.47], [-3.01, 5.15, 30.54], [-2.17, 3.5, 29.6], [-2.17, 0.63, 29.06], [-2.99, 2.32, 28.2], [-1.21, 2.09, 27.13], [-3.94, 1.11, 26.89], [-3.02, 5.24, 25.95], [-2.58, 3.84, 24.56], [-4.72, 2.71, 43.54], [-5.71, 4.15, 42.53], [-3.75, 4.1, 41.67], [-6.46, 3.1, 40.98], [-5.68, 1.37, 40.1], [-4.87, 5.35, 39.2], [-4.87, 2.51, 38.62], [-5.68, 4.2, 37.72], [-3.82, 3.99, 36.8], [-6.5, 3.05, 36.25], [-5.68, 1.37, 35.33], [-4.86, 5.35, 34.41], [-4.86, 2.52, 33.86], [-5.68, 4.2, 32.94], [-3.82, 3.99, 32.01], [-6.5, 3.05, 31.47], [-5.68, 1.37, 30.54], [-4.86, 5.36, 29.59], [-4.84, 2.54, 29.11], [-5.72, 4.15, 28.18], [-3.88, 3.93, 27.18], [-6.45, 2.97, 26.63], [-5.68, 1.34, 25.78], [-4.2, 0.58, 24.52]], "relaxed_positions_A": [[-4.01, 5.24, 7.54], [-2.01, 4.08, 6.86], [-2.0, 2.85, 8.98], [-4.01, 1.43, 9.09], [-4.01, 5.65, 11.1], [-2.0, 4.22, 11.06], [-2.0, 2.83, 13.08], [-4.01, 1.42, 13.08], [-4.01, 0.0, 15.08], [-2.0, 4.25, 15.08], [-2.0, 2.83, 17.09], [-4.01, 1.42, 17.09], [-3.99, 5.66, 19.08], [-1.99, 4.22, 19.12], [-1.95, 2.79, 21.15], [-4.03, 1.48, 21.03], [-4.2, 5.57, 22.84], [-1.94, 4.56, 22.96], [-0.0, 5.24, 7.54], [-6.01, 4.08, 6.86], [-6.01, 2.85, 8.98], [-0.0, 1.43, 9.09], [-8.01, 5.65, 11.1], [-6.01, 4.22, 11.06], [-6.01, 2.83, 13.08], [0.0, 1.42, 13.08], [0.0, 0.0, 15.08], [-6.01, 4.25, 15.08], [-6.01, 2.83, 17.09], [-8.01, 1.42, 17.09], [-0.01, -0.0, 19.09], [-6.02, 4.27, 19.06], [-6.06, 2.85, 21.04], [-7.99, 1.34, 21.14], [-7.62, 5.66, 23.22], [-5.91, 3.92, 23.18], [-7.39, 4.62, 43.54], [-0.37, 0.39, 42.52], [-6.42, 0.33, 41.66], [-1.12, 5.0, 40.97], [-0.33, 3.28, 40.1], [-7.54, 1.58, 39.2], [-7.54, 4.42, 38.62], [-0.33, 0.44, 37.71], [-6.5, 0.23, 36.79], [-1.15, 4.95, 36.24], [-0.34, 3.27, 35.32], [-7.53, 1.59, 34.4], [-7.53, 4.42, 33.85], [-0.33, 0.44, 32.93], [-6.5, 0.23, 32.01], [-1.15, 4.95, 31.46], [-0.34, 3.27, 30.54], [-7.52, 1.61, 29.58], [-7.57, 4.42, 29.04], [-0.32, 0.46, 28.1], [-6.48, 0.15, 27.17], [-1.16, 5.04, 26.6], [-0.38, 3.21, 25.53], [-7.26, 1.05, 24.58], [-2.05, 0.84, 43.54], [-3.04, 2.28, 42.52], [-1.07, 2.22, 41.66], [-3.79, 1.22, 40.97], [-3.0, 5.17, 40.1], [-2.2, 3.47, 39.2], [-2.2, 0.64, 38.62], [-3.01, 2.33, 37.71], [-1.15, 2.12, 36.79], [-3.82, 1.17, 36.24], [-3.01, 5.16, 35.32], [-2.19, 3.48, 34.4], [-2.19, 0.64, 33.85], [-3.01, 2.33, 32.93], [-1.15, 2.12, 32.01], [-3.82, 1.17, 31.46], [-3.01, 5.16, 30.54], [-2.19, 3.49, 29.63], [-2.17, 0.64, 29.08], [-2.99, 2.33, 28.2], [-1.2, 2.13, 27.18], [-3.92, 1.14, 26.87], [-3.03, 5.24, 25.93], [-2.54, 3.81, 24.6], [-4.72, 2.73, 43.54], [-5.71, 4.16, 42.52], [-3.74, 4.11, 41.66], [-6.46, 3.11, 40.97], [-5.67, 1.39, 40.1], [-4.87, 5.36, 39.2], [-4.87, 2.53, 38.62], [-5.68, 4.21, 37.71], [-3.82, 4.01, 36.79], [-6.5, 3.06, 36.24], [-5.68, 1.38, 35.32], [-4.86, 5.37, 34.4], [-4.86, 2.53, 33.85], [-5.68, 4.21, 32.93], [-3.82, 4.01, 32.01], [-6.5, 3.06, 31.46], [-5.68, 1.38, 30.54], [-4.87, 5.37, 29.61], [-4.84, 2.56, 29.12], [-5.72, 4.17, 28.16], [-3.86, 3.97, 27.21], [-6.45, 2.99, 26.64], [-5.68, 1.38, 25.75], [-4.23, 0.55, 24.52]], "largest_force_eV_per_A": 0.034}, "notes_on_the_results": {"warnings": ["In r²SCAN's narrower gaps the two crystals' bands overlap, so charge that passes between them may make the offsets too small."]}, "run_times": ["structure search with the learned potential PET-MAD and D3 (108 atoms): 270 s on 16 vCPUs (AMD EPYC).", "r²SCAN+rVV10 potentials and edges of a bulk crystal in our DFT code, 2 runs (2 to 6 atoms): 4 to 6 s each on 16 vCPUs (AMD EPYC, Intel Xeon).", "HSE06 band edges of a bulk crystal in our DFT code, 2 runs (2 to 6 atoms): 5 to 6 s each on 16 vCPUs (AMD EPYC).", "r²SCAN+rVV10 relaxation of a slab in our DFT code, 3 runs (36 to 108 atoms): 13 to 280 s each on 16 vCPUs (AMD EPYC, Intel Xeon).", "r²SCAN+rVV10 single point of a slab in our DFT code, 3 runs (36 to 108 atoms): 26 to 91 s each on 16 vCPUs (AMD EPYC, Intel Xeon)."]}